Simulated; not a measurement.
{"formula": "La5Pt3Cu2Al15", "space_group": "I4mm", "property": "electric field gradients and quadrupole couplings", "method": {"name": "r²SCAN", "program": "dft", "known_error": "In our tests on 74 crystals, 83 quadrupole couplings of various elements lay typically 10% from the measured ones, and within 25% four times in five, though small ones can be far off."}, "notes": ["Spin–orbit coupling is left out, which can move the gradients at and beside Pt. In our tests it moved some heavy elements' by next to nothing, and Bi's in Bi₂Se₃ by over half."], "caution": "Some of these results are doubtful; see the notes after them.", "values": {"sites": null}, "structure": {"cell": {"a": 4.327, "c": 53.664}, "sites": [["La", "2a", 0, 0, 0], ["La", "2a", 0, 0, 0.1986], ["La", "2a", 0, 0, 0.3999], ["La", "2a", 0, 0, 0.5992], ["La", "2a", 0, 0, 0.7988], ["Pt", "2a", 0, 0, 0.3271], ["Pt", "2a", 0, 0, 0.7262], ["Pt", "2a", 0, 0, 0.928], ["Cu", "2a", 0, 0, 0.1261], ["Cu", "2a", 0, 0, 0.5274], ["Al", "2a", 0, 0, 0.0807], ["Al", "2a", 0, 0, 0.2811], ["Al", "2a", 0, 0, 0.4822], ["Al", "2a", 0, 0, 0.6802], ["Al", "2a", 0, 0, 0.8819], ["Al", "4b", 0, 0.5, 0.0498], ["Al", "4b", 0, 0.5, 0.1488], ["Al", "4b", 0, 0.5, 0.2495], ["Al", "4b", 0, 0.5, 0.3504], ["Al", "4b", 0, 0.5, 0.4511]], "relaxed_in": "r²SCAN", "starting_structure": "a guess, made by putting other elements into another crystal's structure, and relaxing or resizing it with learned potentials"}, "ground_state": {"method": "r²SCAN", "program": "dft", "energy_above_hull_meV_per_atom": 0, "magnetic_order": "none"}, "notes_on_the_results": {"notes": ["The gradients are for atoms at rest. Vzz is the tensor's principal value of largest size, in 10²¹ V/m², and η its asymmetry. A site's number counts its element's sites in the structure's order. None is given as a value, since a gradient at Pt didn't settle.", "At Pt1, Vzz = +1.18 along c (towards a neighbouring Al) and η = 0.", "The gradient at Pt2 didn't settle, since its Vzz of about +1.04 changes by 0.68 on a coarser mesh of k-points.", "At Pt3, Vzz = −0.88 along c (towards a neighbouring Al) and η = 0. A coarser mesh of k-points changes it by 17%.", "By Löwdin's projections, Pt1's d orbitals hold 9.04 electrons, and dxy + dx²−y² − (dxz + dyz)/2 − dz² is +0.02, with z along the axis of Vzz; Pt3's d orbitals hold 9.04 electrons, and dxy + dx²−y² − (dxz + dyz)/2 − dz² is +0.02, with z along the axis of Vzz. These counts move charge from anions to cations, so they compare only between sites with like neighbours, and to about 0.03 electron. A positive imbalance makes Vzz more positive, but uneven p orbitals, which aren't counted, often outweigh it.", "Vzz at other sites: La1 +6.22, La2 +8.12, La3 +8.87, La4 +5.39, La5 +8.59, Cu1 +0.62, Cu2 +0.25, Al1 −0.31, Al2 −0.79, Al3 −0.19, Al4 −0.98, Al5 −0.97, Al6 +1.92, Al7 +2.12 (with η = 0.82, so of unsure sign), Al8 +2.74, Al9 +2.70, Al10 +2.55. Vzz at Cu2 and Al3 is unsure, since it changes much with the k-points.", "At another element's site that isn't called unsure, a coarser mesh of k-points may change the gradient by up to a quarter, or by 0.04 × 10²¹ V/m² where it is small."]}, "run_times": {"this_property": ["r²SCAN single point with electric field gradients, 2 runs (25 atoms, 800 eV cutoff): 1.7 min (121 k-points) and 2.2 min (225 k-points) on 16 vCPUs (AMD EPYC).", "r²SCAN single point (25 atoms, 225 k-points): 38 s on 16 vCPUs (AMD EPYC).", "Together these used 72 vCPU-minutes."]}}